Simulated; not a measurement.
{"formula": "Gd2(CN2)3", "space_group": "R-3c", "property": "altermagnetism and spin splitting", "method": {"name": "r²SCAN", "program": "dft", "known_error": "Its classing of a given order agreed with a second analysis for all 137 antiferromagnets in our tests, so it is as sure as the calculated order and structure."}, "notes": ["The remaining notes are on the crystal's structure and ground state.", "The gap in r²SCAN is typically 20 to 30% too narrow, by our tests.", "r²SCAN can choose the wrong magnetic order, or give one to a crystal that really has none."], "values": {"is_altermagnet": false, "largest_spin_moment_within_a_sphere_μB": 6.88, "best_other_order_less_best_altermagnet_meV_per_magnetic_atom": -2.2}, "structure": {"cell": {"a": 6.569, "c": 29.904}, "sites": [["Gd", "12c", 0, 0, 0.1629], ["C", "18e", 0.2895, 0, 0.25], ["N", "36f", 0.0084, 0.4178, 0.9549]], "relaxed_in": "r²SCAN", "starting_structure": "a guess, made by putting other elements into another crystal's structure, and relaxing or resizing it with learned potentials"}, "ground_state": {"method": "r²SCAN", "program": "dft", "energy_above_hull_meV_per_atom": 22, "magnetic_order": "antiferromagnetic"}, "notes_on_the_results": {"notes": ["In the calculated order, spins are opposed in all of the Gd–Gd pairs at 3.80 Å and in all at 5.21 Å. The real crystal's pattern can be another.", "It isn't an altermagnet, since an inversion takes one spin's atoms to the other's, which makes the two spins' bands the same at every k-point. Of the orders that were searched, the best altermagnet lies 2.2 meV per Gd higher. That compares the best order of each sort on the structure and k-points of the search's rougher runs, and so leaves out what each gains by relaxing.", "The remaining notes are on the crystal's structure and ground state.", "The crystal lies 22 meV per atom above another structure of this formula, one built by analogy with a form of Sm₂C₃N₆, in space group C2/m."]}}